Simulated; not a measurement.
{"formula": "Ra2MgCl6", "space_group": "P2_1/c", "property": "phonon spectrum", "method": {"name": "harmonic phonons by finite displacements in r²SCAN+rVV10", "program": "The DFT code for the forces and phonopy 4.13 for the interpolation, with our own scripts for the force constants and sums", "known_error": "In our tests of r²SCAN on insulators without moments, the highest optical frequency at Γ, without any longitudinal shift, was typically 1.3% from the measured one (91 crystals) and the entropy at 298 K 1.2% (62), with nine in ten within about 6 and 4%, but one soft polar mode was 30% too low."}, "notes": ["The force constants are from frozen waves at 8 distinct wavevectors, on a superlattice that is at least 13 Å across.", "The LO–TO splitting is from Born charges and ε∞ found by perturbation theory with r²SCAN.", "The optical frequencies at Γ are without the shift of the longitudinal modes.", "The sums over the modes are given whether or not the crystal survives to each temperature, and leave out anharmonicity and thermal expansion.", "An instability between the calculated wavevectors could be missed, as could a weak one to a uniform strain.", "The Debye temperature is that of a Debye spectrum with the same mean frequency, and can lie far from the usual one, which rests on the sound waves.", "The dispersion's lines are in the reciprocal axes of the conventional cell, and run from Γ up to the wave that doubles the primitive cell. A point with * is interpolated, which is least sure for the lowest branches, and can make a real mode imaginary. At ζ = 0 the longitudinal modes have their shift for that direction.", "Wavevectors q are in the reciprocal axes of the conventional cell.", "The vibrations are calculated without spin–orbit coupling, which can shift them with such heavy atoms.", "The remaining notes are on the crystal's structure and ground state.", "Nearly all the compounds of Ra from which the hull is built are copies of like elements' compounds, so a missing competing phase is likelier than usual.", "The gap of a halide in r²SCAN+rVV10 is typically 25 to 35% too narrow, by our tests."], "structure": {"cell": {"a": 6.993, "b": 6.97, "c": 12.091, "beta": 125.12}, "sites": [["Ra", "4e", 0.2575, 0.0329, 0.7512], ["Mg", "2a", 0, 0, 0], ["Cl", "4e", 0.2018, -0.0034, 0.2469], ["Cl", "4e", 0.2398, 0.7242, 0.0217], ["Cl", "4e", 0.2989, 0.2192, 0.025]], "relaxed_in": "r²SCAN+rVV10", "starting_structure": "a guess, made by putting other elements into another crystal's structure, with its cell estimated from like compounds, by learned potentials and a fit to DFT's volumes"}, "values": {"has_imaginary_modes": false, "highest_frequency_cm-1": 346, "optical_frequencies_at_gamma_cm-1": [26, 36, 37, 52, 54, 55, 57, 57, 58, 68, 72, 83, 84, 87, 92, 93, 93, 94, 116, 125, 127, 128, 128, 134, 134, 143, 149, 156, 162, 175, 175, 177, 178, 182, 184, 186, 188, 190, 191, 194, 194, 196, 216, 244, 257, 315, 315, 316, 317, 320, 326], "highest_longitudinal_frequency_at_gamma_cm-1": 346, "frequencies_at_zone_boundary_cm-1": {"q = (0, 0, 1/2)": [18, 18, 28, 28, 44, 44, 49, 49, 59, 59, 59, 59, 78, 78, 85, 85, 88, 88, 91, 91, 104, 104, 126, 126, 130, 130, 134, 134, 143, 143, 169, 169, 176, 176, 177, 177, 187, 187, 190, 190, 191, 191, 194, 194, 207, 207, 250, 250, 316, 316, 316, 316, 336, 336], "q = (1/2, 0, 0)": [25, 32, 33, 41, 41, 42, 46, 50, 52, 55, 56, 60, 81, 82, 88, 90, 90, 93, 93, 98, 112, 113, 116, 117, 126, 127, 140, 145, 146, 152, 162, 165, 170, 171, 179, 180, 181, 186, 189, 190, 192, 195, 198, 199, 208, 210, 248, 249, 308, 309, 310, 314, 342, 345], "q = (0, 1/2, 0)": [27, 27, 35, 35, 45, 45, 52, 52, 53, 53, 62, 62, 87, 87, 93, 93, 97, 97, 100, 100, 104, 104, 119, 119, 134, 134, 140, 140, 143, 143, 173, 173, 175, 175, 178, 178, 180, 180, 190, 190, 192, 192, 198, 198, 204, 204, 247, 247, 309, 309, 320, 320, 335, 335], "q = (1/2, 1/2, 1/2)": [28, 28, 28, 28, 39, 39, 51, 51, 55, 55, 57, 57, 94, 94, 95, 95, 97, 97, 117, 117, 125, 125, 126, 126, 135, 135, 139, 139, 146, 146, 157, 157, 161, 161, 177, 177, 187, 187, 188, 188, 194, 194, 197, 197, 215, 215, 245, 245, 316, 316, 320, 320, 322, 322], "q = (1/2, 1/2, 0)": [30, 30, 31, 31, 42, 42, 47, 47, 58, 58, 63, 63, 97, 97, 99, 99, 102, 102, 108, 108, 112, 112, 122, 122, 133, 133, 140, 140, 145, 145, 159, 159, 174, 174, 178, 178, 186, 186, 189, 189, 196, 196, 197, 197, 207, 207, 244, 244, 318, 318, 319, 319, 323, 323], "q = (1/2, 0, 1/2)": [30, 30, 36, 36, 39, 39, 47, 47, 57, 57, 60, 60, 85, 85, 87, 87, 94, 94, 100, 100, 108, 108, 122, 122, 124, 124, 137, 137, 146, 146, 168, 168, 176, 176, 179, 179, 181, 181, 189, 189, 194, 194, 197, 197, 209, 209, 248, 248, 309, 309, 321, 321, 335, 335], "q = (0, 1/2, 1/2)": [36, 36, 39, 39, 40, 40, 46, 46, 53, 53, 61, 61, 82, 82, 90, 90, 93, 93, 99, 99, 113, 113, 119, 119, 130, 130, 143, 143, 149, 149, 167, 167, 172, 172, 179, 179, 185, 185, 187, 187, 194, 194, 198, 198, 205, 205, 247, 247, 309, 309, 311, 311, 344, 344]}, "dispersion_cm-1": {"(ζ, 0, 0)": {"ζ = 0": [0, 0, 0, 26, 36, 37, 53, 55, 56, 57, 57, 58, 68, 72, 83, 84, 92, 93, 93, 94, 116, 121, 125, 127, 129, 131, 134, 135, 143, 149, 156, 162, 175, 175, 177, 178, 182, 184, 186, 188, 190, 191, 194, 196, 213, 216, 244, 257, 315, 315, 316, 318, 326, 345], "ζ = 1/4*": [19, 24, 26, 35, 41, 41, 50, 52, 54, 54, 58, 61, 76, 83, 83, 85, 90, 92, 97, 99, 106, 115, 121, 122, 124, 131, 137, 138, 145, 146, 162, 168, 172, 175, 177, 181, 184, 184, 185, 190, 190, 194, 194, 201, 208, 212, 246, 253, 312, 312, 314, 319, 331, 345], "ζ = 1/2": [25, 32, 33, 41, 41, 42, 46, 50, 52, 55, 56, 60, 81, 82, 88, 90, 90, 93, 93, 98, 112, 113, 116, 117, 126, 127, 140, 145, 146, 152, 162, 165, 170, 171, 179, 180, 181, 186, 189, 190, 192, 195, 198, 199, 208, 210, 248, 249, 308, 309, 310, 314, 342, 345]}, "(0, ζ, 0)": {"ζ = 0": [0, 0, 0, 26, 36, 37, 53, 54, 55, 57, 58, 60, 68, 72, 84, 87, 92, 93, 93, 94, 116, 118, 127, 127, 128, 129, 134, 134, 143, 149, 156, 162, 175, 175, 177, 178, 182, 184, 186, 189, 191, 194, 194, 196, 207, 216, 244, 257, 315, 316, 317, 320, 325, 342], "ζ = 1/4*": [17, 20, 21, 35, 40, 44, 50, 54, 55, 57, 59, 60, 80, 80, 87, 89, 91, 94, 95, 103, 112, 115, 118, 122, 130, 134, 135, 139, 139, 145, 166, 168, 176, 177, 178, 180, 182, 183, 184, 190, 190, 194, 195, 198, 206, 208, 244, 253, 313, 313, 319, 323, 324, 341], "ζ = 1/2": [27, 27, 35, 35, 45, 45, 52, 52, 53, 53, 62, 62, 87, 87, 93, 93, 97, 97, 100, 100, 104, 104, 119, 119, 134, 134, 140, 140, 143, 143, 173, 173, 175, 175, 178, 178, 180, 180, 190, 190, 192, 192, 198, 198, 204, 204, 247, 247, 309, 309, 320, 320, 335, 335]}, "(0, 0, ζ)": {"ζ = 0": [0, 0, 0, 26, 36, 37, 53, 55, 55, 57, 57, 58, 68, 72, 83, 86, 92, 93, 93, 94, 116, 122, 125, 127, 129, 130, 134, 134, 143, 149, 156, 162, 175, 175, 177, 178, 182, 184, 186, 188, 190, 194, 194, 196, 210, 216, 244, 257, 315, 315, 316, 317, 326, 346], "ζ = 1/4*": [12, 15, 18, 33, 35, 39, 51, 52, 57, 58, 58, 59, 73, 75, 83, 86, 89, 89, 92, 95, 109, 116, 123, 126, 130, 131, 134, 134, 142, 146, 162, 167, 175, 176, 177, 180, 182, 185, 187, 189, 190, 194, 194, 195, 209, 212, 246, 255, 315, 316, 316, 317, 329, 343], "ζ = 1/2": [18, 18, 28, 28, 44, 44, 49, 49, 59, 59, 59, 59, 78, 78, 85, 85, 88, 88, 91, 91, 104, 104, 126, 126, 130, 130, 134, 134, 143, 143, 169, 169, 176, 176, 177, 177, 187, 187, 190, 190, 191, 191, 194, 194, 207, 207, 250, 250, 316, 316, 316, 316, 336, 336]}}, "density_of_states": {"bin_width_cm-1": 20, "percent_of_modes": [1, 8, 11, 3, 12, 7, 9, 5, 10, 16, 4, 0, 4, 0, 0, 7, 3, 1]}, "mean_frequency_cm-1": 147, "mean_frequency_by_element_cm-1": {"Ra": 56, "Mg": 270, "Cl": 157}, "debye_temperature_of_the_mean_frequency_K": 283, "widest_gap_cm-1": 51, "branch_groups": [{"branches": 46, "range_cm-1": [0, 216], "kinetic_energy_percent": {"Cl": 70, "Ra": 26}}, {"branches": 2, "range_cm-1": [244, 257], "kinetic_energy_percent": {"Cl": 100}}, {"branches": 6, "range_cm-1": [308, 346], "kinetic_energy_percent": {"Mg": 73, "Cl": 27}}], "zero_point_energy_meV_per_atom": 27.4, "vibrational_free_energy_meV_per_atom": {"50 K": 26, "100 K": 20, "200 K": -4, "298 K": -40, "600 K": -191, "1000 K": -452}, "vibrational_entropy_J_per_K_mol_atoms": {"50 K": 6.7, "100 K": 16.0, "200 K": 29.9, "298 K": 39.1, "600 K": 56.0, "1000 K": 68.7}, "isochoric_heat_capacity_J_per_K_mol_atoms": {"50 K": 9.7, "100 K": 17.2, "200 K": 22.3, "298 K": 23.6, "600 K": 24.6, "1000 K": 24.8}, "isochoric_specific_heat_at_298_K_J_per_g_K": 0.309, "mean_on_site_force_constant_N_per_m": {"Ra": 55, "Mg": 116, "Cl": 60}, "rms_displacement_along_one_axis_at_298_K_Å": {"Ra": 0.14, "Mg": 0.119, "Cl": 0.141}, "rms_displacement_along_one_axis_at_0_K_Å": {"Ra": 0.041, "Mg": 0.058, "Cl": 0.061}, "rms_displacement_by_axis_at_298_K_Å": {"Ra": {"a": 0.143, "b": 0.149, "c": 0.134}, "Mg": {"a": 0.12, "b": 0.121, "c": 0.119}, "Cl": {"a": 0.143, "b": 0.144, "c": 0.14}}}, "ground_state": {"method": "r²SCAN+rVV10", "program": "dft", "energy_above_hull_meV_per_atom": 3, "magnetic_order": "none"}, "notes_on_the_results": {"notes": ["The zone's boundary is listed only where a wave doubles the cell. The softest mode there has 77% of its kinetic energy on Ra and 22% on Cl, and moves the atoms mostly along b. Ra moves furthest."]}, "run_times": {"this_property": ["r²SCAN+rVV10 single point (18 atoms, 32 k-points): 3.4 min on 4 vCPUs (Intel Xeon).", "r²SCAN+rVV10 single point, 131 runs: from 47 s (18 atoms, 32 k-points) to 15 min (36 atoms, 16 k-points) on 16 vCPUs, summing to 8.9 h.", "r²SCAN DFPT permittivity and Born charges with their ground state (18 atoms, 24 k-points, 96-point k-mesh for the field's response in a reduced basis): 4.0 min on 16 vCPUs (Intel Xeon).", "phonopy, phonon spectrum and thermal properties from given force constants (18 atoms): 10 s on 4 vCPUs (Intel Xeon).", "phonopy, phonon density of states from given force constants (18 atoms): 2 s on 4 vCPUs (Intel Xeon).", "phonopy, phonon dispersion from given force constants (18 atoms): 2 s on 4 vCPUs (Intel Xeon).", "Together these used 143 vCPU-hours."]}}